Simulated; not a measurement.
{"film": "amorphous InGaZnO₄ of low density (5.53 g/cm³)", "defect": "one Cl in place of an O", "series": "Cl atoms in place of O in amorphous InGaZnO₄ of low density (5.53 g/cm³), from site to site", "method": "Plane-wave PAW DFT in our DFT code, at the one k-point (¼, ¼, ¼) and at the film's own fixed lattice. r²SCAN found the structures, with the middle of a smooth cutoff at 330 eV in the searches and then at 540 eV. HSE06, DD-PBE0 and HISS are single points at those structures, at 510 eV. DD-PBE0 has 1/ε∞ = 0.292 of exact exchange, by the film's calculated ε∞, and HISS is a double range-separated hybrid. An even number of electrons was relaxed without spin, and then tested for a lower magnetic state in r²SCAN, but not in the hybrids. \"HSE06, relaxed\" is no single point, but has each structure converged again in HSE06. At each charge DFT relaxed starting structures about the site. Where a first round of those gave a form of the wanted sort, with an even number of electrons, a learned potential proposed more. The lowest form of that sort was taken, which needn't be the lowest in the cell. Where hops were searched, it then settled, step by step, into any lower minimum that it reaches with its charge kept, either over less than 0.2 eV or, if that minimum is no hop away, by a way no higher than its lowest hop. The film wasn't annealed about it. At +1 it's the ion Cl⁻ at the chosen O's site, or within 2.5 Å of it. At −1, r²SCAN searched for a form that traps two further electrons on metals, of which one lies within 4.2 Å of that site or of the ion. Where there is none, or the level (+1/−1) lies over the conduction edge, it's a shallow donor as far as this search shows, and any such trap is at most metastable. Its starts had the ion at or beside its site, so that form and level are for an ion that has had no time to diffuse away. Parting into a neutral vacancy and a distant ion is often lower, and is estimated apart, where both were calculated. That adds the vacancy's formation energy to that of the added ion that is its cell's lowest in r²SCAN, with no interaction or barrier. Charge 0 wasn't searched, since all three traps of one electron that we tested gave it to the band in a larger cell. A hop moves the defect by over 1.5 Å, or changes which anions are bonded to each other. It keeps its charge all the way, and in r²SCAN has a barrier back of at least 0.15 eV. Ways on which the charge leaves for a band weren't aimed at, and don't count. A move of under 2.5 Å counts only if the ion both loses a metal and gains one. Changing places with an O was hardly searched. A hop may only cross the void that it's in, and leaving that can take several times as much, so the lowest doesn't show how mobile it is. Its hops were aimed at places between the film's atoms. Most leave its own site vacant, though an O may move in. Those by way of a second vacancy, which may be far lower, weren't searched. A hop's barrier is r²SCAN's highest saddle over the start, with no zero-point energy or correction for images. Where it has several, those within 0.1 eV of that one were tested too, and some lower ones, as where its prefactor is large. Its rate adds the waiting time over any of them that lengthens the wait by a quarter or more in some method. An untested one may still be the slowest. A rate is along that one way, and counts no time in any minimum but the start. A hop's end may fall further. A single hop may be undone, so these aren't the activation energies of diffusion. Climbing-image nudged elastic bands (NEBs) ran towards the likeliest neighbouring minima. A saddle was sought at each hump, and any that converged was relaxed down both sides, until saddles, or NEBs with no hump, joined the two ends, or a few rounds had run. The lowest hops found are given, with each sort of end in turn. Rates are from harmonic transition-state theory with quantum modes and no thermal expansion, times Skodje and Truhlar's tunnelling factor for a parabolic barrier. A prefactor is one saddle's rate divided by exp(−barrier/kT), so it includes the zero-point energy, which the barrier leaves out. Every method's rate has r²SCAN's prefactor, in which any other mode within 15 cm⁻¹ of zero counts as 15. The modes are the whole cell's, at the lower cutoff. Structures and charges are r²SCAN's. A way that was still unjoined after a few rounds of NEBs was dropped, unless those put it under every joined hop, in which case more were run. In, Ga and Zn count as bonded to O, F or N within 2.65, 2.35 and 2.5 Å, and to Cl within 0.35 more. Two anions are bonded within 2.1 Å, or 2.3 with Cl. A metal's count of O leaves out an added O₂. Its bond to O is broken or made if it passes that length by 0.15 Å on both sides.", "film's_making": "The film is modelled by 8 cubic, periodic and stoichiometric cells of 168 atoms, with no surface and no hydrogen of their own. A learned potential cooled each from a melt, at 10 K/ps from 1,900 to 700 K, in a swollen box that it then released, which left it less dense, with wider voids. r²SCAN relaxed the cells to zero pressure, though a cube keeps a shear stress of about 1 GPa, and aged them: it put a vacancy (neutral, and +2) or a proton at each O, or a hydride beside each metal atom, relaxed, undid that and relaxed again, and kept any form that was over 0.04 eV lower with no O–O or metal–metal bond. A wider search can still find lower ones. A sputtered or ALD film isn't made so, and its structure may differ.", "known_errors": "At 14 sites of seven such defects in two compositions, r²SCAN's search was repeated with about twice the starts and paths. Two, of F and Cl in an O's place, found lower starts and hadn't ended. Of the others' 14 lowest barriers, eight stayed within 0.05 eV, and six fell, by 3 to 23%, so a lower hop is often missed. Converged again in cells four times as large, in r²SCAN at the lower cutoff, 13 barriers moved by 0.06 eV (root mean square; 4% of their mean), and one of them by about 20%. Another, which moves 26 atoms, didn't converge there. At the same structures, 94 r²SCAN barriers, none of them O₂'s, differed in VASP by 0.05 eV (root mean square; 4% of their mean), and the oxide ion's by 9%. Against the RPA at the same structures, 131 barriers of F, Cl, N₂ and the oxide ion differed by 8% in r²SCAN, 4% in HSE06, 5% in DD-PBE0 and 14% in HISS (root mean squares, over their mean of 1.3 eV). These defects' prefactors weren't tested, and nor was the harmonic approximation.", "lab_check": "We know of no measured barrier or rate that is surely this defect's, so these values are unchecked.", "cell": {"atoms": "In24 Ga24 Zn24 O96", "side_Å": 13.16, "film's_density_g/cm³": 5.53}, "site": "cell 4, site 130 (In2GaZn), an O that was chosen at random, apart from its cell's others", "charges": [{"charge": "+1", "start": {"it_is": "a chloride ion", "its_anions": [{"atom": "Cl", "its_metals_(and_how_many_O_each_has)": "Zn at 2.26 Å (3 O), In at 2.63 Å (5 O), In at 2.83 Å (5 O)", "Bader_charge_e": -0.67}]}, "search": "36 relaxations at neighbouring places, 14 NEBs and 13 saddles, some of which may be the same", "hops": [{"hop": "Cl moves to another place", "its_move_Å": 3.91, "its_metals": {"kept": "none", "lost": "In2Zn", "gained": "In"}, "from_its_site_at_the_start_and_the_end_Å": [0.6, 4.5], "an_O_ends_within_1_Å_of_where_it_was": false, "saddles_on_the_way": 1, "film's_change": {"furthest_move": "Cl by 3.91 Å", "move_over_0.5_Å": "1 Cl and 3 O", "bonds_broken": "2 In–O", "bonds_made": "2 In–O"}, "saddle": {"its_unstable_mode_moves_most": "Cl", "its_anions": [{"atom": "Cl", "its_metals_(and_how_many_O_each_has)": "In at 2.58 Å (5 O), Zn at 2.77 Å (3 O), In at 2.80 Å (5 O)", "Bader_charge_e": -0.69}], "atoms_within_3.5_Å_of_the_moving_Cl_xyz": "Cl 0.00 0.00 0.00; In -1.57 1.92 0.72; Zn 2.58 -0.79 0.64; In 0.17 -2.79 0.11; Ga 0.65 2.23 -1.58; O 1.92 -1.95 -0.67; O 1.81 0.82 -2.06; O 0.17 2.95 0.08; O -0.84 -2.20 1.95; O -2.90 0.37 1.03; O -1.09 1.19 2.67; Ga 1.94 -1.02 -2.31", "imaginary_wavenumber_cm⁻¹": 86}, "end": {"it_is": "a chloride ion", "its_anions": [{"atom": "Cl", "its_metals_(and_how_many_O_each_has)": "In at 2.54 Å (5 O)", "Bader_charge_e": -0.7}]}, "end_over_the_start_eV": {"r²SCAN": -0.19, "HSE06": -0.16, "DD-PBE0": -0.14, "HISS": -0.13, "HSE06, relaxed": -0.14}, "barrier_eV": {"r²SCAN": 0.77, "HSE06": 0.81, "DD-PBE0": 0.85, "HISS": 0.96, "HSE06, relaxed": 0.8}, "barrier's_range_across_methods": {"eV": 0.19, "percent_of_their_mean": 23}, "zero-point_change_eV": -0.04, "rates": {"100 °C": {"prefactor_THz": 31.0, "log10_of_the_rate_per_second": {"r²SCAN": 3.0, "HSE06": 2.6, "DD-PBE0": 2.0, "HISS": 0.5, "HSE06, relaxed": 2.7}, "range_in_decades": 2.6}, "250 °C": {"prefactor_THz": 27.0, "log10_of_the_rate_per_second": {"r²SCAN": 6.0, "HSE06": 5.6, "DD-PBE0": 5.2, "HISS": 4.1, "HSE06, relaxed": 5.7}, "range_in_decades": 1.8}, "400 °C": {"prefactor_THz": 26.0, "log10_of_the_rate_per_second": {"r²SCAN": 7.6, "HSE06": 7.4, "DD-PBE0": 7.0, "HISS": 6.2, "HSE06, relaxed": 7.4}, "range_in_decades": 1.4}}}], "barriers_of_the_other_hops_that_were_found,_in_r²SCAN_at_the_lower_cutoff_eV": [2.24, 2.61, 3.17], "notes": ["While its hops were searched, it settled 0.09 eV under the first search's lowest form, in r²SCAN, and they start from there.", "r²SCAN's search also met a minimum 0.19 eV under the start, with the defect 3.9 Å away and 4 of the atoms moved by over 0.5 Å."]}], "note_on_the_runs": "A run of rough relaxations has up to four, with the time of all and the steps of the longest.", "run_times": ["rough r²SCAN relaxations of a search, in our DFT code, 10 runs (168 atoms): 573 to 1,179 s each on 4 vCPUs (AMD EPYC, AMD EPYC 9755, Intel Xeon).", "rough r²SCAN bands, with their saddles and descents, in our DFT code, 14 runs (168 atoms): 200 to 5,786 s each on 4 vCPUs (AMD EPYC, AMD EPYC 9755, Intel Xeon).", "r²SCAN saddle search and single point, in our DFT code (168 atoms): 455 s on 8 vCPUs (Intel Xeon).", "single points in HSE06, DD-PBE0, HISS, with the search for lower states, in our DFT code, 2 runs (168 atoms): 40 to 41 s each on one H100.", "HSE06 saddle search and single point, in our DFT code (168 atoms): 33 s on one H100.", "r²SCAN relaxation and single point, in our DFT code (168 atoms): 379 s on 8 vCPUs (Intel Xeon).", "HSE06 relaxation and single point, in our DFT code (168 atoms): 23 s on one H100.", "the whole cell's rough r²SCAN force constants, by finite differences, in our DFT code, 2 runs (168 atoms): 197 to 210 s each on one H100."]}